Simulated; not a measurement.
{"material": "amorphous Si₆₂Y₃₈ oxynitride with 7% N", "family": "silicate, aluminate and oxynitride glasses", "design": {"Al": 0, "Mg": 0, "Sr": 0, "La": 0, "Y": 38, "Sc": 0, "Ta": 0, "Ti": 0, "nitrogen": 7}, "nominal_atomic_percent": {"Si": 22.55, "Y": 13.82, "O": 59.17, "N": 4.45}, "method": "One small cell of this glass, which a learned potential quenched from the melt. r²SCAN in the DFT code relaxed the atoms without spin, in a cell whose volume the potential had set, and HSE06 was run on the result. A gap lies between a cell's highest filled and lowest empty levels at Γ, so tail and defect states count. The formation energy is from the elements' crystals and O₂ and N₂ molecules, with no correction. The quench is many orders of magnitude faster than any real melt's, and the glass has no hydrogen or pores, so a deposited film may be denser or lighter. This composition may crystallise, unmix or lose nitrogen when it is really melted.", "check_against_measurements": "None of these values has been checked against measurements.", "atoms_in_the_cell": {"N": 3, "O": 48, "Si": 18, "Y": 11}, "shows_crystalline_order": false, "formation_energy_ev_per_atom": -3.136, "r2scan_gap_ev": 4.203, "hse06_gap_ev": 5.161, "relaxation": {"converged": true, "steps": 8, "energy_change_ev": -0.106, "largest_force_left_ev_per_angstrom": 0.039}, "structure_from_the_learned_potential": {"cubic_cell_side_angstrom": 10.272, "positions_angstrom": {"N": [[10.013, 8.699, 5.667], [5.549, 5.939, 8.108], [4.97, 8.479, 4.321]], "O": [[2.334, 0.507, 0.259], [7.028, 5.667, 3.263], [7.212, 8.794, 5.669], [2.58, 9.933, 6.815], [7.298, 1.124, 7.526], [4.038, 8.312, 1.766], [9.32, 4.663, 4.36], [1.985, 2.369, 6.773], [3.553, 4.515, 7.076], [8.696, 6.555, 6.061], [0.202, 2.374, 2.531], [3.961, 8.009, 7.924], [8.852, 4.549, 1.834], [9.567, 9.724, 3.187], [1.096, 4.702, 6.094], [5.641, 5.304, 1.066], [3.645, 6.376, 10.092], [4.4, 5.146, 3.841], [7.423, 8.493, 3.055], [6.158, 4.997, 5.558], [5.565, 1.296, 1.521], [0.695, 5.81, 0.262], [9.469, 6.897, 3.066], [1.058, 0.706, 4.5], [9.047, 0.998, 5.438], [3.389, 0.22, 3.141], [1.373, 4.032, 8.676], [6.606, 0.537, 3.809], [9.902, 3.183, 0.073], [8.244, 7.824, 0.924], [3.176, 4.439, 1.637], [1.822, 5.594, 3.398], [4.871, 0.999, 8.71], [2.137, 8.29, 3.454], [8.003, 2.057, 1.904], [9.225, 5.356, 8.813], [4.189, 3.891, 9.541], [6.177, 3.111, 3.492], [8.965, 3.095, 6.729], [9.871, 0.901, 8.008], [5.577, 8.21, 9.926], [2.405, 7.25, 6.209], [2.611, 3.098, 4.031], [0.281, 8.548, 1.303], [5.063, 1.484, 6.111], [1.383, 8.476, 8.582], [5.969, 3.298, 7.762], [8.456, 8.289, 7.982]], "Si": [[6.53, 9.227, 4.248], [6.578, 1.725, 2.668], [8.663, 5.44, 3.145], [3.665, 8.876, 3.291], [2.438, 8.408, 7.352], [4.779, 7.134, 9.047], [9.988, 10.073, 4.787], [4.831, 4.401, 8.132], [0.135, 4.578, 9.616], [5.975, 4.609, 4.016], [5.753, 1.625, 7.534], [1.992, 3.951, 7.177], [4.218, 4.925, 0.49], [8.576, 8.163, 6.395], [9.071, 8.357, 2.27], [2.968, 4.463, 3.282], [8.771, 1.506, 7.026], [9.305, 2.991, 1.596]], "Y": [[4.593, 6.691, 5.919], [4.489, 0.013, 0.291], [1.615, 0.792, 8.48], [1.276, 0.324, 2.206], [9.719, 7.593, 9.515], [7.816, 4.901, 7.135], [0.586, 6.62, 5.047], [1.946, 6.985, 1.612], [6.165, 7.309, 1.619], [0.292, 2.943, 4.84], [3.227, 1.164, 5.196]]}}, "structure_relaxed_by_dft": {"cubic_cell_side_angstrom": 10.272, "positions_angstrom": {"N": [[10.032, 8.708, 5.712], [5.545, 5.935, 8.105], [4.989, 8.475, 4.314]], "O": [[2.324, 0.468, 0.253], [7.028, 5.69, 3.285], [7.231, 8.846, 5.691], [2.594, 9.912, 6.778], [7.278, 1.09, 7.513], [4.039, 8.319, 1.761], [9.302, 4.651, 4.385], [1.947, 2.351, 6.77], [3.551, 4.464, 7.104], [8.676, 6.573, 6.044], [0.196, 2.412, 2.52], [3.967, 8.017, 7.914], [8.847, 4.575, 1.845], [9.588, 9.723, 3.202], [1.109, 4.694, 6.085], [5.63, 5.318, 1.099], [3.64, 6.362, 10.072], [4.388, 5.144, 3.809], [7.445, 8.498, 3.077], [6.133, 5.002, 5.55], [5.564, 1.283, 1.545], [0.689, 5.809, 0.262], [9.463, 6.894, 3.084], [1.065, 0.703, 4.495], [9.069, 1.003, 5.452], [3.382, 0.197, 3.139], [1.372, 4.042, 8.679], [6.647, 0.543, 3.818], [9.86, 3.205, 0.062], [8.245, 7.873, 0.932], [3.15, 4.454, 1.612], [1.805, 5.58, 3.386], [4.827, 1.013, 8.666], [2.181, 8.226, 3.491], [8.008, 2.065, 1.906], [9.246, 5.38, 8.777], [4.243, 3.867, 9.559], [6.175, 3.118, 3.48], [8.965, 3.078, 6.762], [9.847, 0.888, 8.045], [5.574, 8.203, 9.929], [2.411, 7.224, 6.211], [2.611, 3.091, 4.01], [0.301, 8.54, 1.34], [5.069, 1.527, 6.074], [1.376, 8.477, 8.552], [5.995, 3.298, 7.757], [8.43, 8.283, 7.996]], "Si": [[6.551, 9.234, 4.263], [6.589, 1.722, 2.669], [8.656, 5.445, 3.175], [3.674, 8.865, 3.284], [2.435, 8.401, 7.334], [4.772, 7.138, 9.042], [10.008, 10.071, 4.802], [4.846, 4.383, 8.137], [0.13, 4.592, 9.609], [5.961, 4.618, 4.0], [5.749, 1.63, 7.505], [1.983, 3.931, 7.18], [4.227, 4.928, 0.494], [8.576, 8.169, 6.411], [9.076, 8.361, 2.291], [2.95, 4.456, 3.257], [8.763, 1.489, 7.042], [9.291, 3.024, 1.594]], "Y": [[4.603, 6.697, 5.933], [4.488, 0.038, 0.258], [1.601, 0.747, 8.456], [1.283, 0.345, 2.2], [9.698, 7.598, 9.513], [7.831, 4.898, 7.11], [0.584, 6.627, 5.045], [1.963, 6.987, 1.599], [6.166, 7.332, 1.622], [0.274, 2.922, 4.86], [3.232, 1.169, 5.186]]}}, "run_times": ["a learned potential's quench at 7 K/ps in LAMMPS, 4 melts to a run, 4 runs (396 to 404 atoms): 4,091 to 4,144 s each on 4 vCPUs (AMD EPYC).", "a learned potential's quench of 6 small cells in LAMMPS (80 atoms): 228 s on 4 vCPUs (AMD EPYC).", "r²SCAN relaxation, 6 runs (77 to 82 atoms): 23 to 73 s each on 16 vCPUs (Intel Xeon).", "r²SCAN single point, 6 runs (77 to 82 atoms): 10 to 20 s each on 16 vCPUs (Intel Xeon).", "HSE06 single point, 6 runs (77 to 82 atoms): 25 to 33 s each on 16 vCPUs (Intel Xeon)."]}